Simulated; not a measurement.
{"material": "I4₁/amd WB(001) on C2/m AlNbO₄(110)", "family": "metals on semiconductors and insulators", "design": {"substrate": "AlNbO4", "film": "WB", "fit": 1}, "method": "One abrupt interface between two stoichiometric slabs in vacuum, at 0 K, with the film strained to the substrate. Indices are on the axes of each space group's standard setting. Each crystal was relaxed beforehand in r²SCAN+rVV10 in VASP. The learned potential PET-MAD ranked its faces and endings, and with D3 chose the arrangement, and but for magnetic metals and some other magnets set the film's thinning and inner displacements and each slab's far face, which DFT holds as they are. r²SCAN+rVV10 in our DFT code (PAW, 480 eV, dipole correction) relaxed up to 6 Å on each side of the interface, and the same atoms of each slab alone, for up to three pairs of endings. The values are those of the pair with the highest work of separation less the cost of its two cuts, which is the potential's less what the bare slabs gain in DFT. Band edges are those of the unstrained bulk crystals in HSE06, plus any spin–orbit shift from r²SCAN in VASP, lined up by the atoms' potentials in each slab's middle, and followed to the interface along any field there.", "check_against_measurements": {"summary": "The barriers were compared with published measurements on 249 pairs, whatever face was measured and with a pair's two barriers related by its measured gap, and were 0.45 eV off for electrons and 0.53 for holes (root mean square), with the largest misses on wide gaps. Their differences between two substrates under one metal beat predicting none, though for electrons only narrowly without the gaps of over 5 eV, but those between two metals on one substrate didn't: they were 0.44 eV off against 0.38, though 70% of those measured at 0.2 eV or more had the right sign. The works were compared with those of 62 pairs, mostly from liquid drops on ceramics or glass and then raised by 28% (the median by which the solid metals' calculated surface energies exceed their liquids' measured surface tensions), and were 0.76 J/m² too high on average, most of all on nitrides, SiC and diamond, and their differences were worse than predicting none (1.04 against 0.54 J/m²). The dipole is unchecked. Where two metals' barriers were calculated to differ by 0.65 eV or more, the measured difference was typically a third of that, so a ranking of metals is the calculation's, and may not hold in real contacts. The 25 electron barriers that were calculated at 0.6 eV or less, with 1.5 eV or more for holes, were 0.5 eV too low on average. About a fifth of the library was added after this comparison: most of its magnets, ordered alloys and semimetals, every crystal of over 24 atoms, and those with Pr, Nd or a noble gas. Eleven electron barriers with those metals, seven of them Cr's, were then 0.77 eV off, or 0.43 without Cr on BN, which was 2.2 eV too low. Three more were stopped unfinished.", "properties": {"electron barrier": {"bar": "missed, with an error in a change of substrate of 0.63 eV, against a bar of 0.40 and 1.31 for predicting no change", "least_change_taken_as_resolved": "0.65 eV"}, "hole barrier": {"bar": "missed, with an error in a change of substrate of 0.80 eV, against a bar of 0.40 and 1.71 for predicting no change", "least_change_taken_as_resolved": "0.8 eV"}}, "failed": {"a barrier's change between two metals on one substrate": "an error of 0.44 eV, against a bar of 0.40 and 0.38 for predicting no change", "work of separation": "an error in a change of 1.04 J/m², against a bar of 0.45 and 0.54 for predicting no change"}}, "known_limit": "Against measurements of liquid metals on crystals with a gap, this method's works of separation did worse than predicting no change. They are those of ideal, clean faces, and can be many times the measured ones, above all on diamond, SiC and nitrides. Our DFT code often warns that a k-mesh, which is shifted off Γ, lacks the crystal's symmetry. For 107 bulk crystals with that warning, the HSE06 gaps were within 0.1 eV of VASP's. Its effect on the slabs is untested.", "warnings": ["Nothing tests how far the two crystals would react in time, or whether this interface could be grown. Other faces, endings or oxygen contents can give very different values."], "substrate": {"formula": "AlNbO4", "space_group": "C2/m", "lattice_lengths_A": [12.107, 3.755, 6.469], "face": "(110)", "cells_in_the_ending": 1, "outer_planes_before_relaxing": "O, AlO at 0.4 Å, NbO₂ at 0.9 Å, NbO₂ at 1.6 Å", "on_the_relaxed_bare_face": "each element's outermost atom lies at a depth of 0.0 Å for O, 0.6 Å for Al and 0.9 Å for Nb", "hse06_gap_eV": 5.12, "r2scan_rvv10_gap_without_spin_orbit_coupling_eV": 4.04, "spin_orbit_coupling_included": true, "bare_ionisation_energy_eV": 8.38, "bare_electron_affinity_eV": 3.27}, "film": {"formula": "WB", "space_group": "I4_1/amd", "lattice_lengths_A": [3.123, 3.123, 16.836], "face": "(001)", "cells_in_the_ending": 1, "outer_planes_before_relaxing": "B, W at 0.7 Å, W at 2.5 Å", "on_the_relaxed_bare_face": "each element's outermost atom lies at a depth of 0.0 Å for B and 0.5 Å for W", "note": "The lattice lengths are the unstrained crystal's, and the bare levels the strained film's.", "bare_work_function_eV": 4.68}, "fit": "8 cells of WB(001) on 2 of AlNbO₄(110), with [100] along [1-10], in 78.4 Å² and 240 atoms; the film is strained by +3.0% and −2.5% in the plane and +0.0% along its normal", "values": {"electron_barrier_eV": 1.28, "hole_barrier_eV": 3.83, "work_of_separation_J_per_m2": 1.24, "shortest_distance_across_A": 1.46, "interface_dipole_eV": 0.13}, "standard_errors": {}, "definitions": {"electron_barrier_eV": "The substrate's conduction edge less the Fermi level.", "hole_barrier_eV": "The Fermi level less the substrate's valence edge.", "work_of_separation_J_per_m2": "The energy to part the interface into two relaxed slabs, with the film still strained.", "shortest_distance_across_A": "The shortest distance between an atom of the substrate and one of the film.", "interface_dipole_eV": "How far joining raises the film's levels against the substrate's, from where a common vacuum level puts them."}, "search": ["the learned potential PET-MAD, with D3's dispersion, relaxed 32 placings, and has a work of separation of 1.12 J/m² for this one", "AlNbO₄ ends, before relaxing and in one cell of its face, in O, AlO at 0.4 Å, NbO₂ at 0.9 Å, NbO₂ at 1.6 Å", "WB ends, before relaxing and in one cell of its face, in B, W at 0.7 Å, W at 2.5 Å"], "other_endings": [], "bonding": "shortest distance across 1.46 Å (B–O, the film's atom first); contacts within 1.17 times their covalent radii and 0.7 Å of both atoms' shortest: B–O 2.6 per nm² at 1.46–1.47 Å, W–O 3.8 per nm² at 2.16–2.31 Å, B–Al 1.3 per nm² at 2.37 Å, B–Nb 2.6 per nm² at 2.42–2.64 Å, W–Nb 1.3 per nm² at 2.76 Å", "structure": {"cell_A": [[6.338, 0.0, 0.0], [-2.554, 12.373, 0.0], [0.0, 0.0, 46.08]], "symbols": "O O Al O Nb O O Nb O Al O O O O Al O Nb O O Nb O Al O O O O Al O Nb O O Nb O Al O O O O Al O Nb O O Nb O Al O O O O Al O Nb O O Nb O Al O O O O Al O Nb O O Nb O Al O O O O Al O Nb O O Nb O Al O O O O Al O Nb O O Nb O Al O O O O Al O Nb O O Nb O Al O O O O Al O Nb O O Nb O Al O O O O Al O Nb O O Nb O Al O O O O Al O Nb O O Nb O Al O O B W W B B W W B B W W B B W W B B W W B B W W B B W W B B W W B B W W B B W W B B W W B B W W B B W W B B W W B B W W B B W W B B W W B B W W B B W W B B W W B B W W B B W W B B W W B B W W B", "substrate_atoms": 144, "positions_from_the_learned_potential_A": [[-0.45, 12.35, 6.51], [3.84, 2.09, 6.87], [3.8, 0.16, 7.16], [-0.45, 4.48, 6.99], [5.62, 2.74, 7.44], [5.61, 0.46, 7.27], [1.05, 2.18, 7.89], [2.88, 6.1, 7.97], [2.7, 4.31, 8.22], [2.75, 2.52, 8.46], [3.0, 0.59, 8.76], [4.81, 2.82, 9.08], [0.85, 0.34, 10.02], [2.63, 2.53, 10.36], [2.7, 0.57, 10.61], [4.78, 4.95, 10.87], [4.64, 3.18, 11.0], [4.46, 0.88, 11.15], [-0.02, 2.6, 11.53], [6.16, 0.3, 11.69], [1.58, 4.71, 11.82], [1.72, 2.89, 12.04], [1.84, 0.94, 12.26], [3.57, 3.11, 12.6], [6.1, 0.69, 13.61], [1.5, 2.86, 13.95], [1.61, 0.91, 14.17], [3.65, 5.29, 14.39], [3.52, 3.5, 14.52], [3.36, 1.21, 14.69], [5.21, 2.94, 15.1], [5.05, 0.64, 15.26], [0.46, 5.05, 15.39], [0.61, 3.23, 15.61], [0.72, 1.28, 15.83], [2.46, 3.45, 16.17], [4.99, 1.03, 17.18], [0.39, 3.2, 17.52], [0.5, 1.25, 17.74], [2.54, 5.63, 17.96], [2.41, 3.84, 18.09], [2.25, 1.55, 18.26], [4.09, 3.28, 18.67], [3.93, 0.98, 18.83], [-0.65, 5.39, 18.96], [-0.5, 3.57, 19.18], [5.95, 1.62, 19.4], [1.35, 3.79, 19.74], [3.88, 1.37, 20.76], [-0.72, 3.54, 21.09], [5.73, 1.59, 21.31], [1.43, 5.97, 21.53], [1.29, 4.18, 21.66], [1.12, 1.89, 21.86], [2.97, 3.62, 22.23], [2.8, 1.32, 22.4], [4.57, 5.74, 22.55], [4.71, 3.92, 22.69], [4.84, 1.98, 22.97], [0.19, 4.15, 23.31], [2.75, 1.72, 24.33], [4.46, 3.91, 24.63], [4.59, 1.92, 24.81], [4.79, 0.13, 25.08], [0.1, 4.55, 25.19], [-0.08, 2.26, 25.51], [1.8, 3.95, 25.6], [1.63, 1.64, 26.05], [3.3, 5.99, 26.44], [3.48, 4.24, 26.13], [3.49, 2.42, 26.54], [5.36, 4.53, 26.92], [3.99, 6.16, 6.51], [-0.61, 8.27, 6.87], [-0.65, 6.35, 7.16], [1.45, 10.67, 6.99], [1.17, 8.93, 7.44], [1.16, 6.65, 7.27], [2.94, 8.36, 7.89], [-1.56, 12.29, 7.97], [-1.75, 10.49, 8.22], [-1.69, 8.71, 8.46], [4.89, 6.77, 8.76], [0.36, 9.0, 9.08], [2.74, 6.52, 10.02], [4.52, 8.71, 10.36], [4.6, 6.76, 10.61], [0.34, 11.14, 10.87], [0.19, 9.36, 11.0], [0.02, 7.07, 11.15], [1.87, 8.79, 11.53], [1.71, 6.49, 11.69], [3.47, 10.89, 11.82], [3.62, 9.08, 12.04], [3.73, 7.13, 12.26], [-0.87, 9.3, 12.6], [1.66, 6.88, 13.61], [3.4, 9.05, 13.95], [3.51, 7.1, 14.17], [-0.79, 11.47, 14.39], [-0.93, 9.69, 14.52], [-1.09, 7.39, 14.69], [0.76, 9.13, 15.1], [0.6, 6.83, 15.26], [2.36, 11.23, 15.39], [2.5, 9.42, 15.61], [2.62, 7.47, 15.83], [-1.99, 9.64, 16.17], [0.55, 7.22, 17.18], [2.28, 9.39, 17.52], [2.39, 7.44, 17.74], [-1.9, 11.81, 17.96], [-2.04, 10.03, 18.09], [4.14, 7.73, 18.26], [-0.35, 9.47, 18.67], [-0.51, 7.17, 18.83], [1.24, 11.57, 18.96], [1.39, 9.76, 19.18], [1.5, 7.81, 19.4], [3.24, 9.98, 19.74], [-0.57, 7.56, 20.76], [1.17, 9.73, 21.09], [1.28, 7.78, 21.31], [3.32, 12.15, 21.53], [3.19, 10.37, 21.66], [3.03, 8.07, 21.88], [-1.48, 9.8, 22.29], [4.72, 7.53, 22.46], [0.13, 11.91, 22.52], [0.27, 10.1, 22.72], [0.4, 8.16, 23.0], [2.14, 10.33, 23.29], [4.68, 7.84, 24.46], [0.17, 10.09, 24.65], [0.23, 8.12, 24.89], [0.33, 6.32, 25.16], [2.16, 10.71, 25.16], [2.0, 8.41, 25.42], [3.84, 10.12, 25.69], [3.62, 7.86, 26.19], [-0.96, 12.23, 25.85], [-0.77, 10.45, 26.19], [-0.5, 8.63, 26.57], [1.1, 10.83, 26.95], [-1.32, 10.32, 39.57], [3.35, 8.77, 39.08], [-1.32, 10.32, 37.26], [3.51, 11.87, 36.62], [3.43, 10.32, 35.55], [1.77, 8.78, 34.84], [3.42, 10.32, 33.07], [-1.25, 11.87, 32.39], [3.5, 11.87, 31.3], [1.79, 10.32, 30.63], [3.54, 11.88, 28.93], [1.84, 10.3, 28.1], [1.85, 10.32, 39.57], [0.18, 8.77, 39.08], [1.85, 10.32, 37.26], [0.34, 11.87, 36.62], [0.26, 10.32, 35.55], [-1.4, 8.78, 34.84], [0.27, 10.32, 33.09], [1.92, 11.86, 32.38], [0.33, 11.87, 31.34], [-1.31, 10.3, 30.7], [0.38, 11.84, 28.88], [-1.35, 10.35, 28.48], [1.39, 1.04, 39.57], [3.51, 11.87, 39.08], [1.39, 1.04, 37.26], [-0.12, 2.59, 36.62], [-0.2, 1.04, 35.55], [1.92, 11.87, 34.84], [-0.2, 1.05, 33.07], [1.47, 2.6, 32.39], [-0.12, 2.6, 31.31], [4.52, 1.05, 30.69], [-0.05, 2.53, 28.9], [4.63, 0.98, 28.43], [4.55, 1.04, 39.57], [0.34, 11.87, 39.08], [4.56, 1.04, 37.26], [3.05, 2.59, 36.62], [2.97, 1.04, 35.55], [-1.24, 11.87, 34.84], [2.97, 1.04, 33.1], [4.63, 2.6, 32.38], [3.06, 2.6, 31.35], [1.43, 1.07, 30.65], [3.16, 2.56, 28.66], [1.42, 1.02, 28.38], [1.54, 4.14, 39.57], [-0.12, 2.59, 39.08], [1.54, 4.14, 37.26], [0.03, 5.68, 36.62], [-0.04, 4.14, 35.55], [4.63, 2.59, 34.84], [-0.05, 4.14, 33.06], [1.62, 5.68, 32.37], [0.04, 5.68, 31.29], [4.68, 4.13, 30.61], [0.02, 5.66, 28.82], [4.78, 4.15, 28.2], [4.71, 4.14, 39.57], [3.05, 2.59, 39.08], [4.71, 4.14, 37.26], [3.2, 5.68, 36.62], [3.12, 4.14, 35.55], [1.46, 2.59, 34.84], [3.14, 4.15, 33.08], [4.78, 5.67, 32.36], [3.2, 5.68, 31.32], [1.58, 4.13, 30.65], [3.13, 5.71, 28.73], [1.54, 4.1, 28.39], [1.69, 7.23, 39.57], [0.03, 5.68, 39.08], [1.7, 7.23, 37.26], [0.19, 8.78, 36.62], [0.11, 7.23, 35.55], [4.79, 5.68, 34.84], [0.11, 7.22, 33.08], [1.76, 8.77, 32.38], [0.18, 8.76, 31.33], [4.85, 7.23, 30.68], [0.04, 8.68, 28.74], [4.79, 7.2, 28.45], [-1.48, 7.23, 39.57], [3.2, 5.68, 39.08], [-1.47, 7.23, 37.26], [3.35, 8.78, 36.62], [3.28, 7.23, 35.55], [1.62, 5.68, 34.84], [3.27, 7.23, 33.08], [-1.4, 8.77, 32.41], [3.34, 8.78, 31.33], [1.69, 7.24, 30.65], [3.28, 8.79, 28.83], [1.63, 7.23, 28.37]], "relaxed_positions_A": [[-0.45, 12.35, 6.51], [3.84, 2.09, 6.87], [3.8, 0.16, 7.16], [-0.45, 4.48, 6.99], [5.62, 2.74, 7.44], [5.61, 0.46, 7.27], [1.05, 2.18, 7.89], [2.88, 6.1, 7.97], [2.7, 4.31, 8.22], [2.75, 2.52, 8.46], [3.0, 0.59, 8.76], [4.81, 2.82, 9.08], [0.85, 0.34, 10.02], [2.63, 2.53, 10.36], [2.7, 0.57, 10.61], [4.78, 4.95, 10.87], [4.64, 3.18, 11.0], [4.46, 0.88, 11.15], [-0.02, 2.6, 11.53], [6.16, 0.3, 11.69], [1.58, 4.71, 11.82], [1.72, 2.89, 12.04], [1.84, 0.94, 12.26], [3.57, 3.11, 12.6], [6.1, 0.69, 13.61], [1.5, 2.86, 13.95], [1.61, 0.91, 14.17], [3.65, 5.29, 14.39], [3.52, 3.5, 14.52], [3.36, 1.21, 14.69], [5.21, 2.94, 15.1], [5.05, 0.64, 15.26], [0.46, 5.05, 15.39], [0.61, 3.23, 15.61], [0.72, 1.28, 15.83], [2.46, 3.45, 16.17], [4.99, 1.03, 17.18], [0.39, 3.2, 17.52], [0.5, 1.25, 17.74], [2.54, 5.63, 17.96], [2.41, 3.84, 18.09], [2.25, 1.55, 18.26], [4.09, 3.28, 18.67], [3.93, 0.98, 18.83], [-0.65, 5.39, 18.96], [-0.5, 3.57, 19.18], [5.95, 1.62, 19.4], [1.35, 3.79, 19.74], [3.88, 1.37, 20.76], [-0.72, 3.54, 21.09], [5.73, 1.59, 21.31], [1.43, 5.97, 21.53], [1.29, 4.18, 21.66], [1.12, 1.9, 21.85], [2.98, 3.62, 22.21], [2.8, 1.32, 22.43], [4.57, 5.75, 22.52], [4.71, 3.94, 22.68], [4.84, 1.97, 22.96], [0.2, 4.16, 23.29], [2.76, 1.7, 24.34], [4.44, 3.9, 24.57], [4.59, 1.9, 24.81], [4.79, 0.11, 25.11], [0.08, 4.52, 25.19], [-0.08, 2.28, 25.49], [1.8, 3.96, 25.58], [1.64, 1.66, 26.11], [3.31, 5.99, 26.47], [3.49, 4.27, 26.04], [3.48, 2.47, 26.54], [5.28, 4.46, 26.86], [3.99, 6.16, 6.51], [-0.61, 8.27, 6.87], [-0.65, 6.35, 7.16], [1.45, 10.67, 6.99], [1.17, 8.93, 7.44], [1.16, 6.65, 7.27], [2.94, 8.36, 7.89], [-1.56, 12.29, 7.97], [-1.75, 10.49, 8.22], [-1.69, 8.71, 8.46], [4.89, 6.77, 8.76], [0.36, 9.0, 9.08], [2.74, 6.52, 10.02], [4.52, 8.71, 10.36], [4.6, 6.76, 10.61], [0.34, 11.14, 10.87], [0.19, 9.36, 11.0], [0.02, 7.07, 11.15], [1.87, 8.79, 11.53], [1.71, 6.49, 11.69], [3.47, 10.89, 11.82], [3.62, 9.08, 12.04], [3.73, 7.13, 12.26], [-0.87, 9.3, 12.6], [1.66, 6.88, 13.61], [3.4, 9.05, 13.95], [3.51, 7.1, 14.17], [-0.79, 11.47, 14.39], [-0.93, 9.69, 14.52], [-1.09, 7.39, 14.69], [0.76, 9.13, 15.1], [0.6, 6.83, 15.26], [2.36, 11.23, 15.39], [2.5, 9.42, 15.61], [2.62, 7.47, 15.83], [-1.99, 9.64, 16.17], [0.55, 7.22, 17.18], [2.28, 9.39, 17.52], [2.39, 7.44, 17.74], [-1.9, 11.81, 17.96], [-2.04, 10.03, 18.09], [4.14, 7.73, 18.26], [-0.35, 9.47, 18.67], [-0.51, 7.17, 18.83], [1.24, 11.57, 18.96], [1.39, 9.76, 19.18], [1.5, 7.81, 19.4], [3.24, 9.98, 19.74], [-0.57, 7.56, 20.76], [1.17, 9.73, 21.09], [1.28, 7.78, 21.31], [3.32, 12.15, 21.53], [3.19, 10.37, 21.66], [3.03, 8.09, 21.87], [-1.47, 9.81, 22.27], [4.71, 7.54, 22.49], [0.13, 11.91, 22.52], [0.29, 10.11, 22.74], [0.41, 8.16, 23.0], [2.14, 10.34, 23.29], [4.68, 7.86, 24.43], [0.16, 10.1, 24.65], [0.22, 8.11, 24.91], [0.3, 6.3, 25.16], [2.15, 10.69, 25.18], [1.99, 8.42, 25.45], [3.86, 10.13, 25.67], [3.62, 7.88, 26.24], [-0.93, 12.25, 25.92], [-0.77, 10.44, 26.2], [-0.54, 8.62, 26.55], [1.1, 10.8, 26.96], [-1.33, 10.36, 39.6], [3.35, 8.81, 39.11], [-1.32, 10.36, 37.29], [3.5, 11.91, 36.66], [3.43, 10.36, 35.58], [1.77, 8.81, 34.88], [3.41, 10.36, 33.11], [-1.25, 11.91, 32.42], [3.5, 11.92, 31.32], [1.77, 10.34, 30.65], [3.53, 11.92, 28.95], [1.86, 10.37, 28.15], [1.84, 10.36, 39.6], [0.18, 8.81, 39.11], [1.84, 10.36, 37.29], [0.33, 11.91, 36.66], [0.26, 10.36, 35.58], [-1.4, 8.81, 34.88], [0.27, 10.35, 33.12], [1.92, 11.9, 32.4], [0.33, 11.89, 31.39], [-1.3, 10.35, 30.72], [0.36, 11.91, 28.9], [-1.35, 10.39, 28.5], [1.38, 1.08, 39.6], [3.5, 11.9, 39.11], [1.38, 1.08, 37.29], [-0.13, 2.63, 36.66], [-0.2, 1.08, 35.58], [1.92, 11.9, 34.88], [-0.21, 1.08, 33.09], [1.47, 2.64, 32.42], [-0.12, 2.63, 31.31], [4.48, 1.08, 30.72], [-0.07, 2.58, 28.93], [4.62, 1.03, 28.49], [4.55, 1.08, 39.6], [0.33, 11.9, 39.11], [4.55, 1.08, 37.29], [3.04, 2.63, 36.66], [2.97, 1.08, 35.58], [-1.25, 11.9, 34.88], [2.97, 1.07, 33.14], [4.63, 2.64, 32.41], [3.05, 2.64, 31.4], [1.47, 1.11, 30.69], [3.14, 2.6, 28.67], [1.39, 1.07, 28.44], [1.53, 4.17, 39.6], [-0.13, 2.62, 39.11], [1.54, 4.17, 37.29], [0.03, 5.72, 36.66], [-0.05, 4.17, 35.58], [4.63, 2.62, 34.88], [-0.06, 4.17, 33.09], [1.61, 5.71, 32.41], [0.03, 5.7, 31.32], [4.65, 4.17, 30.66], [0.05, 5.71, 28.88], [4.81, 4.18, 28.21], [4.7, 4.17, 39.6], [3.04, 2.62, 39.11], [4.71, 4.17, 37.29], [3.2, 5.72, 36.66], [3.12, 4.17, 35.58], [1.46, 2.62, 34.88], [3.14, 4.18, 33.13], [4.78, 5.71, 32.4], [3.2, 5.73, 31.36], [1.61, 4.18, 30.69], [3.17, 5.75, 28.74], [1.53, 4.16, 28.43], [1.69, 7.26, 39.6], [0.03, 5.72, 39.11], [1.69, 7.27, 37.29], [0.18, 8.81, 36.66], [0.1, 7.27, 35.58], [4.78, 5.72, 34.88], [0.11, 7.25, 33.12], [1.76, 8.81, 32.4], [0.17, 8.78, 31.36], [4.84, 7.27, 30.72], [0.04, 8.73, 28.78], [4.81, 7.24, 28.52], [-1.48, 7.26, 39.6], [3.19, 5.72, 39.11], [-1.48, 7.27, 37.29], [3.35, 8.81, 36.66], [3.27, 7.27, 35.58], [1.61, 5.72, 34.88], [3.26, 7.26, 33.12], [-1.41, 8.81, 32.44], [3.33, 8.82, 31.35], [1.69, 7.26, 30.68], [3.3, 8.84, 28.82], [1.64, 7.29, 28.4]], "largest_force_eV_per_A": 0.058}, "run_times": ["structure search with the learned potential PET-MAD and D3 (240 atoms): 654 s on 16 vCPUs (AMD EPYC).", "r²SCAN+rVV10 potentials and edges of a bulk crystal in our DFT code (12 atoms): 6 s on 16 vCPUs (AMD EPYC).", "HSE06 band edges of a bulk crystal in our DFT code (12 atoms): 10 s on 16 vCPUs (AMD EPYC).", "r²SCAN+rVV10 relaxation of a slab in our DFT code, 3 runs (96 to 240 atoms): 129 to 1,674 s each on 16 vCPUs (AMD EPYC, Intel Xeon).", "r²SCAN+rVV10 single point of a slab in our DFT code (240 atoms): 440 s on 60 vCPUs (Intel Xeon).", "r²SCAN+rVV10 single point of a slab in our DFT code, 2 runs (96 to 144 atoms): 160 to 343 s each on 16 vCPUs (Intel Xeon)."]}